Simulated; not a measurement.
{"reaction": "Nb(NH2)3F2 + NH3 → Nb(NH2)4F + HF", "what": "Protolysis in the gas: the NH2 of NH3 takes the place of F on Nb, and that leaves with its H.", "about": "One reaction of two uncharged molecules in the gas. The first is a precursor for atomic layer or chemical vapour deposition, a fragment of one or the product of its earlier exchanges, and the other a co-reactant, etchant, by-product or radical that it may meet. Such reactions run where doses overlap, and are only analogues of those on a surface. The reaction was listed by rule, so the same pair may react faster in another way, and its molecules may never have been made. Each is taken as a monomer, though some, such as BH3 and many of Al's, dimerise. Formulas show which atoms are joined, and no multiple bonds.", "method": {"program": "PySCF 2.15.1, in Gaussian basis sets with density fitting. Elements beyond Kr have scalar-relativistic core potentials, and lighter ones no relativity.", "search": "The learned potential OrbMol-v2 searched each molecule's shapes, conformers and spins. It sought the path from random guesses with the bonds half made, and by drawing the free molecules together, and followed each saddle down on both sides. Isomers of one complex are taken to interconvert freely.", "structures": "The lowest few forms of each molecule and the lowest path's saddles were relaxed in ωB97X-D3(BJ), in def2-TZVP with def2-SVP on C and H. So were that path's intermediates, and the reactants' complex and the deepest one where the potential binds them by over 34 kJ/mol, in one whole spin. That functional also gave the harmonic vibrations (by finite differences), the dipoles, the Mayer bond orders and the Hirshfeld charges, whose free atoms are spherical, spin-restricted Hartree–Fock ones.", "energies": "Single points on those structures in def2-TZVPD, with no counterpoise correction. ωB97M-V is the main method, and each molecule has the spin that is lowest in it. Open shells are unrestricted, and so is a singlet saddle, pair's complex or molecule with a partly filled d shell, where ωB97X-D3(BJ) finds that lower. Those states were tested for stability only in that functional, from which the others start. The d⁰ molecules of Cr, Ru and Os were tested too, unless a doubt says otherwise, but are taken as open shells only where all four functionals prefer that by 8 kJ/mol or more, since exact exchange favours it. Other singlet molecules are restricted and untested. r²SCAN has no exact exchange, and usually puts barriers too low. Spin–orbit coupling is left out, but for the levels of free O, OH and halogen atoms, which are from separate first-order PBE0 runs in our DFT code.", "CCSD(T)": "On restricted Hartree–Fock orbitals with a frozen core, in def2-TZVPP, plus MP2's change on going to def2-QZVPP. It isn't extrapolated to a complete basis. Transition metals' outer s and p shells, and the d shells of Ga to Br and In to I, are correlated in these valence bases with no counterpoise correction, which overbinds their saddles and complexes (by up to 26 kJ/mol, or 39%, in a few tests in MP2).", "thermal_terms": "Ideal gases at 1 bar, of rigid rotors with unscaled harmonic vibrations, each in one conformer. The entropy of modes under about 100 cm⁻¹ is damped by Grimme's formula. All the methods share these terms.", "rates": "Transition-state theory from the free reactants over each saddle, with Eckart's tunnelling. That is in series with their meeting, as hard spheres 5 Å across, and with the products' parting, by detailed balance with such a meeting (or for a single product, with its falling apart at kT/h). They're forward rates, in the limit of high pressure, with any complex in a steady state. An error of 10 kJ/mol changes one eightfold at 300 °C. The shared entropies' error can be tenfold too, and isn't in the spread."}, "known_errors": ["Against measurements on small molecules, ωB97M-V missed three of our five marks. Its reaction enthalpies are off by 7 kJ/mol on average (8%) in 27 cases with no transition metal, which passed, and by 20 (24%) in 14 with one, which missed. Its 16 rates of abstraction are off threefold on average, which passed. Its 12 other rates are off twentyfold, and their changes between like cases by 106%, which missed. The worst are its only two of transition metals: Ti(NMe2)4 with NH3 is ten million times too slow, for no known reason, and Fe(CO)4 with H2, which changes spin, 20,000 times too fast. Its 20 activation energies are off by 7 kJ/mol (42%), which missed. In that order CCSD(T), which lacks that Ti case, is off by 6%, 16%, elevenfold, eightfold and 21%. Four more cases have no calculated rate. Nearly all the rates are of silanes and germanes, and none is of Mo, W, Ru, Rh or Ir, nor of an exchange between centres, a silylation, an addition to an oxo or a transfer of O.", "In 47 random cases with a rate, most of them small, a separate search from other random starts gave one over ten times higher in 1 (2%), by 300,000 times, and over ten times lower in 2.", "DFT refines only the potential's lowest saddle for a stage, unless that fails. "], "molecules": {"Nb(NH2)3F2": {"spin": "singlet", "reacting_bonds": ["Nb–F 1.90 Å, order 0.94"], "charges_e": ["Nb +0.96"], "dipole_D": 0.67, "symmetry_number": 2}, "NH3": {"spin": "singlet", "reacting_bonds": ["H–N 1.01 Å, order 1.00"], "dipole_D": 1.7, "symmetry_number": 3}, "Nb(NH2)4F": {"spin": "singlet", "reacting_bonds": ["Nb–N 1.99 Å, order 1.09"], "charges_e": ["Nb +0.91"], "dipole_D": 3.08, "symmetry_number": 1}, "HF": {"spin": "singlet", "reacting_bonds": ["H–F 0.93 Å, order 0.97"], "dipole_D": 1.9, "symmetry_number": 1}}, "reaction_enthalpy_at_298_K_kJ_mol": {"ωB97M-V": 102.6, "PW6B95-D3(BJ)": 100.7, "PBE0-D3(BJ)": 97.6, "r²SCAN-D4": 107.8, "CCSD(T)": 90.9, "range": "16.9 kJ/mol, 17% of their mean size", "signs": "agree"}, "of_which_zero_point_kJ_mol": -3.0, "reaction_entropy_at_298_K_J_mol_K": -3.5, "ωB97M-V_reaction_free_energy_at_1_bar_kJ_mol": {"100 °C": 104.0, "200 °C": 104.3, "300 °C": 104.5, "400 °C": 104.6}, "paths": [{"whole_spin": "singlet", "tries": 76, "path": "The lowest found. A lower one may exist.", "stages": [{"no_barrier": "On the potential the free products can fall together into the reactants' complex with no barrier. ωB97X-D3(BJ) single points at 19 places on that approach, from +1 to -180 kJ/mol over those molecules in their lowest spins, show none over 4 kJ/mol, though one between two of them wouldn't show, and that functional and basis tend to bind more than ωB97M-V does."}], "lowest_complexes_found": [{"what": "the reactants' complex", "enthalpy_over_the_free_reactants_at_298_K_kJ_mol": {"ωB97M-V": -55.4, "PW6B95-D3(BJ)": -54.1, "PBE0-D3(BJ)": -54.4, "r²SCAN-D4": -56.7, "range": "2.6 kJ/mol, 5% of their mean size", "signs": "agree"}, "entropy_at_298_K_J_mol_K": -135.8, "parting": ["Nb–F 1.94 Å, order 0.81", "H–N 1.02 Å, order 0.96"], "forming": ["Nb–N 2.38 Å, order 0.35", "H–F 2.33 Å, order 0.00"], "charge_on_the_first_reactants_atoms_e": -0.22}]}], "rates": {"no_saddle": "The methods enter only by the reaction's free energy, so their agreement says nothing of the rate's error.", "°C": [100, 200, 300, 400], "log10_rate_constant_cm3_per_molecule_and_s": {"ωB97M-V": [-23.8, -20.8, -18.7, -17.3], "PW6B95-D3(BJ)": [-23.6, -20.5, -18.5, -17.1], "PBE0-D3(BJ)": [-23.1, -20.2, -18.3, -16.9], "r²SCAN-D4": [-24.6, -21.3, -19.2, -17.7], "CCSD(T)": [-22.2, -19.5, -17.7, -16.4], "range": [2.4, 1.8, 1.5, 1.3]}, "ωB97M-V_log10_chance_per_collision": [-14.6, -11.6, -9.6, -8.1], "ωB97M-V_limited_at_300_°C_by": "the products' parting, so this is only a ceiling, and the need to line up can make the real rate far lower"}, "run_times": ["search over shapes, conformers and spins, with the learned potential OrbMol-v2, 4 runs (2 to 14 atoms): 12 to 92 s each on 4 vCPUs (AMD EPYC, Intel Xeon).", "ωB97X-D3(BJ) relaxations and vibrations, and single points in four functionals, in PySCF, 2 runs (12 to 14 atoms): 732 to 905 s each on 8 vCPUs (AMD EPYC, Intel Xeon).", "ωB97X-D3(BJ) relaxations and vibrations, and single points in four functionals, in PySCF, 2 runs (2 to 4 atoms): 10 to 16 s each on 4 vCPUs (AMD EPYC).", "search for a reaction's path, with the learned potential OrbMol-v2 (16 atoms): 365 s on 16 vCPUs (AMD EPYC).", "ωB97X-D3(BJ) single points along a path, in PySCF (16 atoms): 234 s on 8 vCPUs (AMD EPYC).", "ωB97X-D3(BJ) relaxation of a complex, its vibrations, and single points in four functionals, in PySCF (16 atoms): 923 s on 8 vCPUs (AMD EPYC).", "CCSD(T) in a triple-zeta basis, and MP2 in that and a quadruple-zeta one, in PySCF, 2 runs (12 to 14 atoms): 1,154 to 1,711 s each on 16 vCPUs (AMD EPYC, Intel Xeon).", "CCSD(T) in a triple-zeta basis, and MP2 in that and a quadruple-zeta one, in PySCF, 2 runs (2 to 4 atoms): 4 to 8 s each on 4 vCPUs (AMD EPYC)."]}